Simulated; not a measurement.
{"series": "Wet etching by F⁻, with 4 further water molecules: Si(OH)₃ bound to N", "what_changes": "the group that leaves", "about": "These values are gathered from the members' own records, and the series may have further members that aren't given here. A pair of members is compared in the methods that have both. The methods disagree on it if two put it in opposite orders, each by more than any stated margin, and it's otherwise too close to tell if one is within that margin. Signs are counted likewise. A percentage is null where the mean size is within the margin. Agreement between methods doesn't show that they're right.", "quantities": [{"quantity": "the free-energy barrier at 25 °C, in kJ/mol, as the largest rise from the separate reactants, their complex or an intermediate", "methods_and_checks": ["Each cluster is a free molecule, whose name gives the bond that breaks after a dash, or as atoms 1 and 2 of its SMILES, and one step's rate isn't a film's etch rate. The functionals' values are def2-TZVPD single points by PySCF 2.15.1, in SMD water unless another continuum is named, on B3LYP-D4's structures, which a learned potential proposed, and with B3LYP-D4's vibrations. Any CCSD(T) is Psi4 1.11's DLPNO, with MP2's correction to the basis limit and ωB97M-V's solvation. The separate reactants are the cluster alone, and the etchant with its waters, each at 1 mol/L but for water, which is pure. Every method's barrier is along the path whose top is the lowest found by ωB97M-V, though it may start from a minimum beside that path, and every method's highest free energy is on that same path, which needn't be the lowest by the other methods. These calculations missed their check against measurements. ωB97M-V's barriers are 13 kJ/mol (17%) off on average for molecules in water, and order 49 of 53 clearly different pairs rightly, but its differences are about as far off as the measured ones are large. Against films' etch rates it's 27 kJ/mol (30%) off for Si, Ge and their compounds, and 44 (54%) too low for metals' oxides. It orders only 24 of 35 clear pairs of films rightly, and wrongly makes nitride faster than silica in dilute HF, and Ge slower than Si in H₂O₂."], "members": [{"member": "Si(OH)₃–NH₂", "note": "Associative.", "ωB97M-V": 58.0, "PBE0-D3(BJ)": 59.6, "r²SCAN-D4": 51.2, "LC-ωPBE-D3(BJ)": 66.3, "CCSD(T)": 62.7, "ωB97M-V in C-PCM": 53.4}, {"member": "Si(OH)₃–NHSiH₃", "note": "Associative.", "ωB97M-V": 76.2, "PBE0-D3(BJ)": 70.4, "r²SCAN-D4": 57.6, "LC-ωPBE-D3(BJ)": 80.4, "ωB97M-V in C-PCM": 67.7}], "agreement": {"margin": 4.0, "all methods": {"on_each_member's_sign": {"agree": 2, "disagree": 0}, "on_each_pair's_order": {"agree": 1, "disagree": 0}}, "PBE0-D3(BJ) against ωB97M-V": {"on_each_member's_sign": {"agree": 2, "disagree": 0}, "on_each_pair's_order": {"agree": 1, "disagree": 0}, "mean_difference": -2.1, "mean_absolute_difference_as_percent_of_the_mean_size": 5.5, "mean_absolute_difference_in_changes_between_members_as_percent_of_their_mean_size": 40.7}, "r²SCAN-D4 against ωB97M-V": {"on_each_member's_sign": {"agree": 2, "disagree": 0}, "on_each_pair's_order": {"agree": 1, "disagree": 0}, "mean_difference": -12.7, "mean_absolute_difference_as_percent_of_the_mean_size": 18.9, "mean_absolute_difference_in_changes_between_members_as_percent_of_their_mean_size": 64.8}, "LC-ωPBE-D3(BJ) against ωB97M-V": {"on_each_member's_sign": {"agree": 2, "disagree": 0}, "on_each_pair's_order": {"agree": 1, "disagree": 0}, "mean_difference": 6.25, "mean_absolute_difference_as_percent_of_the_mean_size": 9.3, "mean_absolute_difference_in_changes_between_members_as_percent_of_their_mean_size": 22.5}, "ωB97M-V in C-PCM against ωB97M-V": {"on_each_member's_sign": {"agree": 2, "disagree": 0}, "on_each_pair's_order": {"agree": 1, "disagree": 0}, "mean_difference": -6.55, "mean_absolute_difference_as_percent_of_the_mean_size": 9.8, "mean_absolute_difference_in_changes_between_members_as_percent_of_their_mean_size": 21.4}}}, {"quantity": "the path's highest free energy above the separate reactants at 25 °C, in kJ/mol", "methods_and_checks": ["Each cluster is a free molecule, whose name gives the bond that breaks after a dash, or as atoms 1 and 2 of its SMILES, and one step's rate isn't a film's etch rate. The functionals' values are def2-TZVPD single points by PySCF 2.15.1, in SMD water unless another continuum is named, on B3LYP-D4's structures, which a learned potential proposed, and with B3LYP-D4's vibrations. Any CCSD(T) is Psi4 1.11's DLPNO, with MP2's correction to the basis limit and ωB97M-V's solvation. The separate reactants are the cluster alone, and the etchant with its waters, each at 1 mol/L but for water, which is pure. Every method's barrier is along the path whose top is the lowest found by ωB97M-V, though it may start from a minimum beside that path, and every method's highest free energy is on that same path, which needn't be the lowest by the other methods. These calculations missed their check against measurements. ωB97M-V's barriers are 13 kJ/mol (17%) off on average for molecules in water, and order 49 of 53 clearly different pairs rightly, but its differences are about as far off as the measured ones are large. Against films' etch rates it's 27 kJ/mol (30%) off for Si, Ge and their compounds, and 44 (54%) too low for metals' oxides. It orders only 24 of 35 clear pairs of films rightly, and wrongly makes nitride faster than silica in dilute HF, and Ge slower than Si in H₂O₂."], "members": [{"member": "Si(OH)₃–NH₂", "ωB97M-V": 58.0, "PBE0-D3(BJ)": 59.6, "r²SCAN-D4": 51.2, "LC-ωPBE-D3(BJ)": 66.3, "CCSD(T)": 62.7, "ωB97M-V in C-PCM": 53.4}, {"member": "Si(OH)₃–NHSiH₃", "ωB97M-V": 76.2, "PBE0-D3(BJ)": 70.4, "r²SCAN-D4": 57.6, "LC-ωPBE-D3(BJ)": 80.4, "ωB97M-V in C-PCM": 67.7}], "agreement": {"margin": 4.0, "all methods": {"on_each_member's_sign": {"agree": 2, "disagree": 0}, "on_each_pair's_order": {"agree": 1, "disagree": 0}}, "PBE0-D3(BJ) against ωB97M-V": {"on_each_member's_sign": {"agree": 2, "disagree": 0}, "on_each_pair's_order": {"agree": 1, "disagree": 0}, "mean_difference": -2.1, "mean_absolute_difference_as_percent_of_the_mean_size": 5.5, "mean_absolute_difference_in_changes_between_members_as_percent_of_their_mean_size": 40.7}, "r²SCAN-D4 against ωB97M-V": {"on_each_member's_sign": {"agree": 2, "disagree": 0}, "on_each_pair's_order": {"agree": 1, "disagree": 0}, "mean_difference": -12.7, "mean_absolute_difference_as_percent_of_the_mean_size": 18.9, "mean_absolute_difference_in_changes_between_members_as_percent_of_their_mean_size": 64.8}, "LC-ωPBE-D3(BJ) against ωB97M-V": {"on_each_member's_sign": {"agree": 2, "disagree": 0}, "on_each_pair's_order": {"agree": 1, "disagree": 0}, "mean_difference": 6.25, "mean_absolute_difference_as_percent_of_the_mean_size": 9.3, "mean_absolute_difference_in_changes_between_members_as_percent_of_their_mean_size": 22.5}, "ωB97M-V in C-PCM against ωB97M-V": {"on_each_member's_sign": {"agree": 2, "disagree": 0}, "on_each_pair's_order": {"agree": 1, "disagree": 0}, "mean_difference": -6.55, "mean_absolute_difference_as_percent_of_the_mean_size": 9.8, "mean_absolute_difference_in_changes_between_members_as_percent_of_their_mean_size": 21.4}}}]}